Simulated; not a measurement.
{"formula": "Mg5Sb4", "space_group": "Cmce", "property": "plasma frequency and Fermi velocity", "method": {"name": "r²SCAN", "program": "The DFT code and BoltzTraP2 26.3.1", "known_error": "In our tests on 28 metals, its plasma frequencies missed the measured ones by 13% in the median and were mostly too high, most of all in the magnets Fe and FeSn, at 1.7 and 2.6 times the measured."}, "notes": ["BoltzTraP2 interpolated the bands from 1456 irreducible k-points. The sums over the Fermi surface are at 300 K, without spin–orbit coupling. The plasma frequency is Drude's, unscreened. All electrons are taken to have one mean free path λ, which isn't calculated. Correlations that make electrons heavier are left out."], "caution": "The crystal's structure or ground state is in some doubt; see the notes after the results.", "values": {"plasma_frequency_eV": 1.56, "rms_fermi_velocity_1e5_m_per_s": 3.29, "resistivity_times_mean_free_path_1e-16_ohm_m2": 73.7, "lowest_plasma_frequency_eV": 1.17, "highest_plasma_frequency_eV": 1.75, "resistivity_times_mean_free_path_along_best_axis_1e-16_ohm_m2": 60.4, "resistivity_times_mean_free_path_along_worst_axis_1e-16_ohm_m2": 120}, "structure": {"cell": {"a": 15.671, "b": 7.242, "c": 7.881}, "sites": [["Mg", "4a", 0, 0, 0], ["Mg", "16g", 0.1486, 0.155, 0.3317], ["Sb", "8d", 0.201, 0, 0], ["Sb", "8f", 0, 0.1308, 0.6414]], "relaxed_in": "r²SCAN", "starting_structure": "a guess, made by putting other elements into another crystal's structure, and relaxing or resizing it with learned potentials"}, "ground_state": {"method": "r²SCAN", "program": "dft", "energy_above_hull_meV_per_atom": 158, "magnetic_order": "none"}, "notes_on_the_results": {"notes": ["The plasma frequency is 1.75 eV along c, 1.69 along b and 1.17 along a, with a root mean square of 1.56. On their own k-mesh, these sums have 0.21 states per eV and atom at the Fermi level.", "The resistivity times λ is 60.4 × 10⁻¹⁶ Ω m² along c, 63.2 along b and 120 along a, with a harmonic mean of 73.7.", "The remaining notes are on the crystal's structure and ground state.", "Another structure of this formula, one built by analogy with a form of Ba₅Sb₄, in space group Pnma, lies 99 meV per atom below the crystal."]}, "run_times": {"this_property": ["r²SCAN single point with band energies, 9 runs (18 atoms, 96 k-points): from 12 s (bands at 40 k-points) to 96 s (bands at 1,456 k-points) on 16 vCPUs (AMD EPYC), summing to 5.8 min.", "BoltzTraP2, band interpolation and Boltzmann transport, 5 runs (18 atoms): from 3 s (5 bands, 40 irreducible k-points) to 13 s (6 bands, 1,456 irreducible k-points) on 4 vCPUs (AMD EPYC), summing to 28 s.", "Together these used 94 vCPU-minutes."]}}